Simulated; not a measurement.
{"series": "Selective deposition: Ru(tmm)(CO)₃ [tricarbonyl(trimethylenemethane)ruthenium] on a layer of each inhibitor on amorphous HfO₂ with 6.7 F per nm²", "what_changes": "the inhibitor", "about": "These values are gathered from the members' own records, and the series may have further members that aren't given here. A pair of members is compared in the methods that have both. The methods disagree on it if two put it in opposite orders, each by more than any stated margin, and it's otherwise too close to tell if one is within that margin. Signs are counted likewise. A percentage is null where the mean size is within the margin. Agreement between methods doesn't show that they're right.", "quantities": [{"quantity": "the whole precursor's adsorption energy on the full layer, in eV", "methods_and_checks": ["Plane-wave PAW DFT on slabs in the DFT code. Learned potentials proposed the structures, r²SCAN+rVV10 converged them, and any other method is a single point on those. Energies have no zero-point terms. Each member has the fastest of its searched reactions, by transition-state theory at 250 °C and 10 Pa, so the sort can change along the series. A product can fall back until its by-product leaves, or until a further step uses it up, which is assumed to take a second. An H atom that splits off an arriving molecule on a metal is assumed not to return. The layer is one packing in a small periodic cell, on an ideal slab, and a missing molecule repeats in every cell. A real layer has a range of gaps, and boundaries and dirt, and can spread aside to make room. A co-reactant can also change it, as by hydrolysing a silane's remaining ligands. So these numbers don't say whether a real film grows. No barrier in a layer has been checked against a measurement. Forty cases on layers were searched again, from another seed and with twice the effort. In r²SCAN+rVV10, 76 bound states moved by 0.06 eV on average (5% of the binding), and three were lower by 0.2 to 0.9 eV. 126 reactions' tops moved by 0.15 eV (13% of their mean distance from the gas's level): 12 were lower by 0.2 to 1.3 eV, and 14 higher by 0.2 to 1.0. So the fastest rate at 250 °C moved over a hundredfold on 17 of 75 faces. Both searches share their potentials and their rules for sites, and can miss the same path. These are calculated steps on ideal slabs, and no forecast of whether or where a film grows, even where the methods agree. A rule that we built on such steps called 22 of 50 published cases of selective deposition rightly (44%), where always saying “no selectivity” gets 25."], "members": [{"member": "BuSH [butanethiol]", "r²SCAN+rVV10": -0.69, "rev-vdW-DF2": -0.6, "optB88-vdW": -0.88, "HSE06-D3(BJ)": -0.69, "ωB97M-V": -0.76}, {"member": "aniline", "r²SCAN+rVV10": -0.61, "rev-vdW-DF2": -0.52, "optB88-vdW": -0.77, "HSE06-D3(BJ)": -0.62, "ωB97M-V": -0.69}], "agreement": {"margin": 0.1, "all methods": {"on_each_member's_sign": {"agree": 2, "disagree": 0}, "on_each_pair's_order": {"agree": 0, "disagree": 0, "too_close_to_tell": 1}}, "rev-vdW-DF2 against r²SCAN+rVV10": {"on_each_member's_sign": {"agree": 2, "disagree": 0}, "on_each_pair's_order": {"agree": 0, "disagree": 0, "too_close_to_tell": 1}, "mean_difference": 0.09, "mean_absolute_difference_as_percent_of_the_mean_size": 13.8, "mean_absolute_difference_in_changes_between_members_as_percent_of_their_mean_size": null}, "optB88-vdW against r²SCAN+rVV10": {"on_each_member's_sign": {"agree": 2, "disagree": 0}, "on_each_pair's_order": {"agree": 0, "disagree": 0, "too_close_to_tell": 1}, "mean_difference": -0.175, "mean_absolute_difference_as_percent_of_the_mean_size": 26.9, "mean_absolute_difference_in_changes_between_members_as_percent_of_their_mean_size": null}, "HSE06-D3(BJ) against r²SCAN+rVV10": {"on_each_member's_sign": {"agree": 2, "disagree": 0}, "on_each_pair's_order": {"agree": 0, "disagree": 0, "too_close_to_tell": 1}, "mean_difference": -0.005, "mean_absolute_difference_as_percent_of_the_mean_size": 0.8, "mean_absolute_difference_in_changes_between_members_as_percent_of_their_mean_size": null}, "ωB97M-V against r²SCAN+rVV10": {"on_each_member's_sign": {"agree": 2, "disagree": 0}, "on_each_pair's_order": {"agree": 0, "disagree": 0, "too_close_to_tell": 1}, "mean_difference": -0.075, "mean_absolute_difference_as_percent_of_the_mean_size": 11.5, "mean_absolute_difference_in_changes_between_members_as_percent_of_their_mean_size": null}}}, {"quantity": "the energy of the fastest reaction's top on the full layer, from the reactants, in eV", "methods_and_checks": ["Plane-wave PAW DFT on slabs in the DFT code. Learned potentials proposed the structures, r²SCAN+rVV10 converged them, and any other method is a single point on those. Energies have no zero-point terms. Each member has the fastest of its searched reactions, by transition-state theory at 250 °C and 10 Pa, so the sort can change along the series. A product can fall back until its by-product leaves, or until a further step uses it up, which is assumed to take a second. An H atom that splits off an arriving molecule on a metal is assumed not to return. The layer is one packing in a small periodic cell, on an ideal slab, and a missing molecule repeats in every cell. A real layer has a range of gaps, and boundaries and dirt, and can spread aside to make room. A co-reactant can also change it, as by hydrolysing a silane's remaining ligands. So these numbers don't say whether a real film grows. No barrier in a layer has been checked against a measurement. Forty cases on layers were searched again, from another seed and with twice the effort. In r²SCAN+rVV10, 76 bound states moved by 0.06 eV on average (5% of the binding), and three were lower by 0.2 to 0.9 eV. 126 reactions' tops moved by 0.15 eV (13% of their mean distance from the gas's level): 12 were lower by 0.2 to 1.3 eV, and 14 higher by 0.2 to 1.0. So the fastest rate at 250 °C moved over a hundredfold on 17 of 75 faces. Both searches share their potentials and their rules for sites, and can miss the same path. These are calculated steps on ideal slabs, and no forecast of whether or where a film grows, even where the methods agree. A rule that we built on such steps called 22 of 50 published cases of selective deposition rightly (44%), where always saying “no selectivity” gets 25."], "members": [{"member": "BuSH [butanethiol]", "note": "[C₄H₉S]* + Ru(tmm)(CO)₃ → [C₄H₉S]Ru(tmm)(CO)₂* + CO, where the inhibitor's group is in square brackets.", "r²SCAN+rVV10": 1.63, "rev-vdW-DF2": 1.76, "optB88-vdW": 1.35, "HSE06-D3(BJ)": 1.65, "ωB97M-V": 1.37}, {"member": "aniline", "note": "Ru(tmm)(CO)₃ → Ru(tmm)(CO)₂* + CO. Its top is a constrained structure, and no saddle.", "r²SCAN+rVV10": 1.91, "rev-vdW-DF2": 2.13, "optB88-vdW": 1.72, "HSE06-D3(BJ)": 1.97, "ωB97M-V": 1.63}], "agreement": {"margin": 0.1, "all methods": {"on_each_member's_sign": {"agree": 2, "disagree": 0}, "on_each_pair's_order": {"agree": 1, "disagree": 0}}, "rev-vdW-DF2 against r²SCAN+rVV10": {"on_each_member's_sign": {"agree": 2, "disagree": 0}, "on_each_pair's_order": {"agree": 1, "disagree": 0}, "mean_difference": 0.175, "mean_absolute_difference_as_percent_of_the_mean_size": 9.9, "mean_absolute_difference_in_changes_between_members_as_percent_of_their_mean_size": 32.1}, "optB88-vdW against r²SCAN+rVV10": {"on_each_member's_sign": {"agree": 2, "disagree": 0}, "on_each_pair's_order": {"agree": 1, "disagree": 0}, "mean_difference": -0.235, "mean_absolute_difference_as_percent_of_the_mean_size": 13.3, "mean_absolute_difference_in_changes_between_members_as_percent_of_their_mean_size": 32.1}, "HSE06-D3(BJ) against r²SCAN+rVV10": {"on_each_member's_sign": {"agree": 2, "disagree": 0}, "on_each_pair's_order": {"agree": 1, "disagree": 0}, "mean_difference": 0.04, "mean_absolute_difference_as_percent_of_the_mean_size": 2.3, "mean_absolute_difference_in_changes_between_members_as_percent_of_their_mean_size": 14.3}, "ωB97M-V against r²SCAN+rVV10": {"on_each_member's_sign": {"agree": 2, "disagree": 0}, "on_each_pair's_order": {"agree": 1, "disagree": 0}, "mean_difference": -0.27, "mean_absolute_difference_as_percent_of_the_mean_size": 15.3, "mean_absolute_difference_in_changes_between_members_as_percent_of_their_mean_size": 7.1}}}, {"quantity": "the whole precursor's adsorption energy on the layer with one molecule missing, in eV", "methods_and_checks": ["Plane-wave PAW DFT on slabs in the DFT code. Learned potentials proposed the structures, r²SCAN+rVV10 converged them, and any other method is a single point on those. Energies have no zero-point terms. Each member has the fastest of its searched reactions, by transition-state theory at 250 °C and 10 Pa, so the sort can change along the series. A product can fall back until its by-product leaves, or until a further step uses it up, which is assumed to take a second. An H atom that splits off an arriving molecule on a metal is assumed not to return. The layer is one packing in a small periodic cell, on an ideal slab, and a missing molecule repeats in every cell. A real layer has a range of gaps, and boundaries and dirt, and can spread aside to make room. A co-reactant can also change it, as by hydrolysing a silane's remaining ligands. So these numbers don't say whether a real film grows. No barrier in a layer has been checked against a measurement. Forty cases on layers were searched again, from another seed and with twice the effort. In r²SCAN+rVV10, 76 bound states moved by 0.06 eV on average (5% of the binding), and three were lower by 0.2 to 0.9 eV. 126 reactions' tops moved by 0.15 eV (13% of their mean distance from the gas's level): 12 were lower by 0.2 to 1.3 eV, and 14 higher by 0.2 to 1.0. So the fastest rate at 250 °C moved over a hundredfold on 17 of 75 faces. Both searches share their potentials and their rules for sites, and can miss the same path. These are calculated steps on ideal slabs, and no forecast of whether or where a film grows, even where the methods agree. A rule that we built on such steps called 22 of 50 published cases of selective deposition rightly (44%), where always saying “no selectivity” gets 25."], "members": [{"member": "BuSH [butanethiol]", "r²SCAN+rVV10": -0.78, "rev-vdW-DF2": -0.64, "optB88-vdW": -0.95, "HSE06-D3(BJ)": -0.77, "ωB97M-V": -0.85}, {"member": "aniline", "r²SCAN+rVV10": -0.74, "rev-vdW-DF2": -0.64, "optB88-vdW": -0.96, "HSE06-D3(BJ)": -0.79, "ωB97M-V": -0.75}], "agreement": {"margin": 0.1, "all methods": {"on_each_member's_sign": {"agree": 2, "disagree": 0}, "on_each_pair's_order": {"agree": 0, "disagree": 0, "too_close_to_tell": 1}}, "rev-vdW-DF2 against r²SCAN+rVV10": {"on_each_member's_sign": {"agree": 2, "disagree": 0}, "on_each_pair's_order": {"agree": 0, "disagree": 0, "too_close_to_tell": 1}, "mean_difference": 0.12, "mean_absolute_difference_as_percent_of_the_mean_size": 15.8, "mean_absolute_difference_in_changes_between_members_as_percent_of_their_mean_size": null}, "optB88-vdW against r²SCAN+rVV10": {"on_each_member's_sign": {"agree": 2, "disagree": 0}, "on_each_pair's_order": {"agree": 0, "disagree": 0, "too_close_to_tell": 1}, "mean_difference": -0.195, "mean_absolute_difference_as_percent_of_the_mean_size": 25.7, "mean_absolute_difference_in_changes_between_members_as_percent_of_their_mean_size": null}, "HSE06-D3(BJ) against r²SCAN+rVV10": {"on_each_member's_sign": {"agree": 2, "disagree": 0}, "on_each_pair's_order": {"agree": 0, "disagree": 0, "too_close_to_tell": 1}, "mean_difference": -0.02, "mean_absolute_difference_as_percent_of_the_mean_size": 3.9, "mean_absolute_difference_in_changes_between_members_as_percent_of_their_mean_size": null}, "ωB97M-V against r²SCAN+rVV10": {"on_each_member's_sign": {"agree": 2, "disagree": 0}, "on_each_pair's_order": {"agree": 0, "disagree": 0, "too_close_to_tell": 1}, "mean_difference": -0.04, "mean_absolute_difference_as_percent_of_the_mean_size": 5.3, "mean_absolute_difference_in_changes_between_members_as_percent_of_their_mean_size": null}}}, {"quantity": "the energy of the fastest reaction's top on the layer with one molecule missing, from the reactants, in eV", "methods_and_checks": ["Plane-wave PAW DFT on slabs in the DFT code. Learned potentials proposed the structures, r²SCAN+rVV10 converged them, and any other method is a single point on those. Energies have no zero-point terms. Each member has the fastest of its searched reactions, by transition-state theory at 250 °C and 10 Pa, so the sort can change along the series. A product can fall back until its by-product leaves, or until a further step uses it up, which is assumed to take a second. An H atom that splits off an arriving molecule on a metal is assumed not to return. The layer is one packing in a small periodic cell, on an ideal slab, and a missing molecule repeats in every cell. A real layer has a range of gaps, and boundaries and dirt, and can spread aside to make room. A co-reactant can also change it, as by hydrolysing a silane's remaining ligands. So these numbers don't say whether a real film grows. No barrier in a layer has been checked against a measurement. Forty cases on layers were searched again, from another seed and with twice the effort. In r²SCAN+rVV10, 76 bound states moved by 0.06 eV on average (5% of the binding), and three were lower by 0.2 to 0.9 eV. 126 reactions' tops moved by 0.15 eV (13% of their mean distance from the gas's level): 12 were lower by 0.2 to 1.3 eV, and 14 higher by 0.2 to 1.0. So the fastest rate at 250 °C moved over a hundredfold on 17 of 75 faces. Both searches share their potentials and their rules for sites, and can miss the same path. These are calculated steps on ideal slabs, and no forecast of whether or where a film grows, even where the methods agree. A rule that we built on such steps called 22 of 50 published cases of selective deposition rightly (44%), where always saying “no selectivity” gets 25."], "members": [{"member": "BuSH [butanethiol]", "note": "Ru(tmm)(CO)₃ → Ru(tmm)(CO)₂* + CO.", "r²SCAN+rVV10": 1.14, "rev-vdW-DF2": 1.24, "optB88-vdW": 0.84, "HSE06-D3(BJ)": 1.11, "ωB97M-V": 0.89}, {"member": "aniline", "note": "Ru(tmm)(CO)₃ → Ru(tmm)(CO)₂* + CO.", "r²SCAN+rVV10": 1.22, "rev-vdW-DF2": 1.32, "optB88-vdW": 0.97, "HSE06-D3(BJ)": 1.16, "ωB97M-V": 1.01}], "agreement": {"margin": 0.1, "all methods": {"on_each_member's_sign": {"agree": 2, "disagree": 0}, "on_each_pair's_order": {"agree": 0, "disagree": 0, "too_close_to_tell": 1}}, "rev-vdW-DF2 against r²SCAN+rVV10": {"on_each_member's_sign": {"agree": 2, "disagree": 0}, "on_each_pair's_order": {"agree": 0, "disagree": 0, "too_close_to_tell": 1}, "mean_difference": 0.1, "mean_absolute_difference_as_percent_of_the_mean_size": 8.5, "mean_absolute_difference_in_changes_between_members_as_percent_of_their_mean_size": null}, "optB88-vdW against r²SCAN+rVV10": {"on_each_member's_sign": {"agree": 2, "disagree": 0}, "on_each_pair's_order": {"agree": 0, "disagree": 0, "too_close_to_tell": 1}, "mean_difference": -0.275, "mean_absolute_difference_as_percent_of_the_mean_size": 23.3, "mean_absolute_difference_in_changes_between_members_as_percent_of_their_mean_size": null}, "HSE06-D3(BJ) against r²SCAN+rVV10": {"on_each_member's_sign": {"agree": 2, "disagree": 0}, "on_each_pair's_order": {"agree": 0, "disagree": 0, "too_close_to_tell": 1}, "mean_difference": -0.045, "mean_absolute_difference_as_percent_of_the_mean_size": 3.8, "mean_absolute_difference_in_changes_between_members_as_percent_of_their_mean_size": null}, "ωB97M-V against r²SCAN+rVV10": {"on_each_member's_sign": {"agree": 2, "disagree": 0}, "on_each_pair's_order": {"agree": 0, "disagree": 0, "too_close_to_tell": 1}, "mean_difference": -0.23, "mean_absolute_difference_as_percent_of_the_mean_size": 19.5, "mean_absolute_difference_in_changes_between_members_as_percent_of_their_mean_size": null}}}]}